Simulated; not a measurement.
{"property": "nucleation of a metal on a surface: a small cluster, flat against heaped", "metal": "Nb", "atoms": 3, "substrate": "bare TaC(100)", "series": ["Nb clusters on bare TaC(100), by the number of atoms", "Clusters of 3 atoms on bare TaC(100), by the metal", "Clusters of 3 Nb atoms, by the substrate"], "slab": "The slab was cut from the bulk crystal, with 4 atomic layers. The lowest 2 are held at the bulk's places. Its cell has 104 atoms. ", "method": "Plane-wave PAW DFT, with a dipole correction, a 3×3 k-mesh and 0.15 eV of Gaussian smearing, from which the energies are extrapolated to none. r²SCAN+rVV10 (cutoff 450 eV) chose the structures. RPBE (420 eV) and PBEsol (420 eV) relaxed those again wherever they give a value, with no wider search. All are on r²SCAN+rVV10's lattice. In the DFT code each final energy had a search for lower electronic states with collinear spins, which doesn't try every magnetic order. There is no spin–orbit, zero-point or thermal term, and no vibrations were calculated. The free atom is in each method's lowest state, which needn't be the real atom's.", "search": "The learned potentials PET-MAD-S v1.6.0 and PET-OMat-S v1.0.0 (with D3) and a third one relaxed 390 random, grown and altered starts, and any that split or came within 4.3 Å of its periodic image was dropped. r²SCAN+rVV10 at 450 eV on a 2×2 k-mesh shifted off Γ began to relax 13 of their low structures, and went on with 4, of which 2 had the full settings. A potential also chose some of the relaxations' steps, but every structure here ends on DFT's own forces (at most 0.06 eV/Å, or 0.08 in the other relaxed methods).", "definitions": "A cluster is heaped if an atom sits on top of others, or stands over 1.2 Å above one and clearly further from the slab, so an upright one counts. Any other is called flat, and can be tilted, puckered or even three-dimensional. Either may be a saddle. One under which a bond of the slab has parted counts apart, as reacted. Reactions, alloying and defects weren't searched for. But for their difference, the energies are of the lower of flat and heaped, and a positive binding is a gain.", "known_errors": "This method missed our own marks against measurements. In r²SCAN+rVV10, dimers' binding on metals had a median error of 47% (0.09 eV; always guessing the measured median gives 34%), too strong in 6 of 14, with the right sign in 10 of 11 changes over 0.1 eV. Lone atoms' binding, nearly all on metals, had a median error of 26% (0.53 eV; always guessing the measured median gives 15%), too strong in 21 of 26, with the right sign in 48 of 62 changes over 0.1 eV. Whether the flat cluster of six is the lower gave the observed wetting in 50 of 59 pairs, and wrongly said 'wets' in 9 and 'does not wet' in 0, while guessing that metals alone are wetted gets 50. No nitride, silica or passivated face was among these. A search of twice the effort from another seed, on 25 random pairs of this sort, ended over 0.1 eV lower for 8 of 129 structures and as much higher for 1 (by at most 1.2 eV, or 11% of that one's binding against free atoms). It found 6 forms that the first hadn't, and missed 3. With a denser mesh (and a metal one layer thicker) or a wider sheet, the binding per atom of 12 clusters of four against free atoms moved by at most 0.09 eV (2%). Heaped less flat moved by at most 0.11 eV (10% of its mean size), but for one case whose new search missed the lowest heap, by 2.0 eV.", "doubts": ["Some of these results are doubtful; see the notes after them."], "energies_eV": {"binding per atom, against lone adatoms": {"r²SCAN+rVV10": 1.03, "RPBE": 1.06, "PBEsol": 1.21}, "binding of the last atom, against a lone adatom": {"r²SCAN+rVV10": 1.24, "RPBE": 1.19, "PBEsol": 1.37}, "energy per atom over the bulk metal": {"r²SCAN+rVV10": 1.4, "RPBE": 1.36, "PBEsol": 1.41}, "binding per atom, against free atoms": {"r²SCAN+rVV10": 5.36, "RPBE": 5.02, "PBEsol": 6.29}}, "agreement_on_the_sign": {"binding per atom, against lone adatoms": "all 3 methods agree"}, "forms_not_found": {"heaped": "Of the heaped structures that r²SCAN+rVV10 followed, 2 became flat."}, "reacted_over_the_lowest_intact_in_r²SCAN+rVV10_eV": 0.03, "structures_in_r²SCAN+rVV10": {"surface_cell_ang": [[11.35, 0.0], [0.0, 11.35]], "flat": {"shape": "planar", "raised_atoms": 0, "distances_between_neighbours_ang": [2.52, 2.52, 3.38], "each_atom's_nearest_in_the_slab_ang": ["C 2.09", "C 2.05", "C 2.09"], "heights_over_the_clean_slab's_highest_atom_but_H_ang": [2.0, 1.94, 2.0], "largest_move_of_a_slab_atom_but_H_ang": 0.14, "bader_charge_e": 1.01, "atoms'_Hirshfeld_moments_muB": [0.5, 0.4, 0.5], "moment_of_the_cell_muB": 1.5, "work_function_eV": 3.39, "binding_within_the_cluster_lifted_off_and_frozen_eV": 5.55, "binding_of_that_frozen_cluster_to_the_slab_eV": 10.51, "distance_to_its_periodic_image_ang": 8.1, "atoms_from_its_middle_ang": ["Nb -0.93 1.54 0.02", "Nb 1.22 0.23 -0.04", "Nb -0.29 -1.78 0.02"], "nearest_slab_atoms_ang": ["C 1.45 0.28 -2.08", "C -1.19 2.03 -1.99", "C -0.33 -2.34 -1.99", "Ta -0.86 -0.17 -2.10", "Ta 1.03 2.55 -2.05", "Ta 1.92 -1.97 -2.05", "Ta 3.68 0.72 -2.14", "Ta -2.55 -2.81 -2.12", "Ta -3.43 1.60 -2.12"]}, "reacted": {"shape": "planar", "distances_between_neighbours_ang": [2.64, 2.65, 3.09], "each_atom's_nearest_in_the_slab_ang": ["C 2.04, C 2.12", "C 2.04, C 2.13", "C 2.09"], "heights_over_the_clean_slab's_highest_atom_but_H_ang": [1.97, 1.97, 1.99], "slab_bonds_parted": {"C–Ta": 2}, "largest_move_of_a_slab_atom_but_H_ang": 1.69, "bader_charge_e": 1.82, "atoms'_Hirshfeld_moments_muB": [0.4, 0.4, 0.4], "moment_of_the_cell_muB": 1.8, "work_function_eV": 3.39, "distance_to_its_periodic_image_ang": 8.3, "atoms_from_its_middle_ang": ["Nb 1.65 -0.39 -0.01", "Nb -1.37 -1.01 0.00", "Nb -0.28 1.40 0.01"], "nearest_slab_atoms_ang": ["C 0.39 -1.91 -0.49", "C -0.34 1.68 -2.06", "C 2.29 -0.08 -2.01", "C -2.10 -0.96 -2.00", "Ta 0.08 -0.44 -2.18", "Ta 2.82 -2.28 -2.08", "Ta -1.74 -3.20 -2.08", "Ta 1.89 2.15 -2.09", "Ta -2.59 1.26 -2.08", "Ta -0.81 3.88 -2.13"]}}, "lone_adatom": {"binding_against_the_free_atom_eV": {"r²SCAN+rVV10": 4.33, "RPBE": 3.96, "PBEsol": 5.09}, "in_r²SCAN+rVV10": {"each_atom's_nearest_in_the_slab_ang": ["C 1.94"], "heights_over_the_clean_slab's_highest_atom_but_H_ang": [1.84], "largest_move_of_a_slab_atom_but_H_ang": 0.14, "bader_charge_e": 0.41, "atoms'_Hirshfeld_moments_muB": [0.0], "moment_of_the_cell_muB": 0.0, "work_function_eV": 3.18}}, "free_atom's_unpaired_electrons": {"r²SCAN+rVV10": 5.0, "RPBE": 5.0, "PBEsol": 5.0}, "bulk_metal_cohesive_energy_eV": {"r²SCAN+rVV10": 6.76, "RPBE": 6.39, "PBEsol": 7.7}, "clean_slab_in_r²SCAN+rVV10": {"work_function_eV": 3.57}, "other_runs": "Those of the lone adatom, the clean slab and the other references are in this pair's record of two atoms, and each smaller cluster's in its own.", "notes_on_the_results": {"doubts": ["The program questioned the state or energy of the free atom in PBEsol (fractionally_occupied_shell)."]}, "run_times": ["relaxations with a learned potential, and not DFT, 3 runs (107 atoms): 1 to 17 s each on one shared H100.", "search for a cluster's structures on the learned potential PET-MAD-S v1.6.0 (107 atoms): 395 s on 8 vCPUs (AMD EPYC).", "search for a cluster's structures on the learned potential PET-OMat-S v1.0.0 (107 atoms): 673 s on 8 vCPUs (AMD EPYC).", "r²SCAN+rVV10 points of a first look at a cluster, in the DFT code, 5 runs (107 atoms): 11 to 18 s each on one H100.", "r²SCAN+rVV10 points of a first look at a cluster (first steps chosen on PET-MAD-S v1.6.0, corrected to them), in the DFT code, 3 runs (107 atoms): 20 to 22 s each on one H100.", "r²SCAN+rVV10 points of a first look at a cluster (first steps chosen on PET-OMat-S v1.0.0, corrected to them), in the DFT code, 5 runs (107 atoms): 18 to 24 s each on one H100.", "r²SCAN+rVV10 points that relax a cluster (first steps chosen on PET-MAD-S v1.6.0, corrected to them), in the DFT code, 2 runs (107 atoms): 23 to 34 s each on one H100.", "r²SCAN+rVV10 points that relax a cluster (first steps chosen on PET-OMat-S v1.0.0, corrected to them), in the DFT code, 2 runs (107 atoms): 50 to 53 s each on one H100.", "r²SCAN+rVV10 points that relax a cluster, with the search for lower states (first steps chosen on PET-MAD-S v1.6.0, corrected to them), in the DFT code, 2 runs (107 atoms): 156 to 221 s each on one H100.", "RPBE points that relax a cluster, with the search for lower states (first steps chosen on PET-MAD-S v1.6.0, corrected to them), in the DFT code (107 atoms): 84 s on one H100.", "PBEsol points that relax a cluster, with the search for lower states (first steps chosen on PET-MAD-S v1.6.0, corrected to them), in the DFT code (107 atoms): 54 s on one H100.", "r²SCAN+rVV10 single points of a cluster lifted off its slab, with the search for lower states, in the DFT code (3 atoms): 17 s on one H100."]}